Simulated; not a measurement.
{"series": "Thermal ALD from Rh(EtCp)(cod) and H2O", "what_changes": "the film or its face", "about": "These values are gathered from the members' own records, and the series may have further members that aren't given here. A pair of members is compared in the methods that have both. The methods disagree on it if two put it in opposite orders, each by more than any stated margin, and it's otherwise too close to tell if one is within that margin. Signs are counted likewise. A percentage is null where the mean size is within the margin. Agreement between methods doesn't show that they're right.", "quantities": [{"quantity": "the lowest temperature at which the film grows, limited or not, in K", "methods_and_checks": ["Our own mean-field simulations of thermal ALD on one face of the film, every 25 °C from 50 to 650 °C, with rate constants from plane-wave DFT: rev-vdW-DF2's structures and vibrations, and each functional's single points. Doses are 10 Pa of the precursor for 2 s and 100 Pa of each co-reactant for 10 s. optB88-vdW is close kin to rev-vdW-DF2, and RPBE has no dispersion, which can give a molecule a false barrier to landing. The model has only the film's own surface and buries free carbon only where a quantity says so, so it can miss the decomposition that ends a real window. It assumes that by-products never return, so that an uphill cycle can run, that a dose of Si or B limits itself, and that just one layer of a compound film can react in a cycle, and mixes freely. It also assumes that H and a co-reactant's own species don't crowd the precursor's, though in DFT's layers they do. Many windows rest on that, so a note gives rev-vdW-DF2's value with shared crowding where it differs. Each cycle has its own list of steps, whose choice can change a carbon-bearing precursor's growth hundreds of times, and decide whether there is any. A full layer can jam, since a step's products need their whole size in it, which can give a false lack of growth. Growth can be very sensitive to those sizes: making one residue 7% smaller cut one cycle's a hundredfold, and giving fragments that differ only in H their own sizes, in place of one, moved some onsets by over 200 K, in several functionals alike. Growth counts as the film's where it's near its composition, the precursor doesn't go on depositing with its residues, and no one foreign solid stays favoured, with over one atom a nm² of its foreign elements on the face, through all the doses (in unlimited growth, the precursor's) of the last cycle, or of most of the last ones where they swing. One usually is after some dose, so a real film may be impure. Growth doesn't count as self-limited where a longer dose of the precursor, or of a co-reactant with Al or Zn, was found to raise the deposit steeply, to several layers. All four functionals put every checked deposition from a halide, a carbonyl or RuO4 too far uphill, by about half of its enthalpy's mean size, so a lack of growth, or etching, may be false even where they agree. This model missed our pass mark against published processes (70% of each outcome right, and temperatures within 50 K, better than guessing their median and 75% in order). So did an earlier version, whose cases guided its changes. It ran at its own doses, on flat faces, and is fitted to no case, but wasn't built blind to any. Growth counted, self-limited or not, at any temperature that the paper tried, unless one foreign solid stayed favoured. The figures are rev-vdW-DF2's. Its new cases are too few for a pass. Of 6 processes that grew the metal, it grew it in 3, but all of those are just old cases with one more dose. In 6 that grew an oxide or a nitride, it grew no metal, but nothing else either. For 7 precursors, its temperatures of decomposition were a mean 219 K from the published ones (42% of the absolute temperature; +162 K with its sign), or 120 K (23%; +40 K) if their carbon can become graphite, against 85 K for guessing their median. Many of the published ones are only upper bounds, and one is disputed. On the old cases, which are no test of the changes, it grew the metal in 19 of the 24 that did (RPBE in 4, and rev-vdW-DF2 in 2 if every adsorbate crowds every other), and wrongly in 3 of the 11 that didn't. It was off by 78 K (16%; +58 K) in 18 lowest reported temperatures of growth, against 47 K for guessing, and by 267 K (50%; +255 K) in 8 of decomposition, or 126 K (24%; +37 K) with graphite, against 86 K. Temperatures outside 50 to 650 °C count as those ends, and without graphite 9 of the 15 precursors didn't decompose below 650 °C. Most of the processes that grew the metal burn the ligands of Ru, Rh or Ir, and none confirms the model's growth from a chloride, or of a silicide or an aluminide. The model also missed our pass mark on published processes for Co, Cu, Ni, Pt, W and four nitrides, with no silicide or aluminide among them. They were listed beforehand, but the model was then changed after runs on closely related cycles, and a few weren't calculated. In rev-vdW-DF2 it grew the metal in 13 of 15 that did (7 if every adsorbate crowds every other, and 4 in RPBE), though two of those were only a Cu precursor's own decomposition. The count stayed at 13 until more of nitrogen's steps were added, which made it 14, but that came after these results had been seen, so the gain is no test. It grew the metal in just 2 of 12 more that had been set aside as poorer tests. It grew a conducting nitride in 2 of 10 that did, and only from 450 °C. Of 28 that gave an oxide, another nitride or nothing, it wrongly grew the conductor in 11 (4 with that crowding), and nothing in 14. With O₂ or O₃ as the only co-reactant, all 12 processes of Co, Cu, Ni and W really gave oxides, but it gave the metal in 7. It was off by a mean 122 K (23% of the absolute temperature; +89 K with its sign) in 11 lowest reported temperatures of growth, most of all on the nitrides, against 79 K for guessing their median. In 11 temperatures of decomposition, many only bounds and none on Cu or Ni, it was off by 264 K (51%; +264 K), or 135 K (26%; +84 K) with graphite, against 66 K. Those figures count as 650 °C the 2 that didn't grow below that, and the 7 that didn't decompose (1 with graphite)."], "members": [{"member": "Rh(100)", "note": "None up to 923 K in RPBE. With shared crowding, 848 K. At 325 °C rev-vdW-DF2 favours solid C after Rh(EtCp)(cod), by 0.80 eV an atom. The model keeps such atoms on top, for another dose to remove, so a real film may be less pure, or that solid. The precursor's carbon has no sink in the model's main runs, so any that stays shuts the face, and limits the growth by assumption. A lack of deposition by the precursor alone, or a window's upper end, is therefore no sign that it's stable. In the other limit, if its carbon can also become graphite with no barrier, which may be too easy, the precursor alone first goes on depositing at 275 °C in rev-vdW-DF2. Only bare C atoms and chains become graphite, so any other fragments can jam the face, and delay that by over 100 K. Near or below the simulated amounts of O*, DFT's layers rebuild the face or react, so their saturation is unsure, and a real face may go on reacting.", "rev-vdW-DF2": 523.0, "r²SCAN+rVV10": 548.0, "optB88-vdW": 498.0}, {"member": "Rh(111)", "note": "None up to 923 K in RPBE. With shared crowding, 898 K. The cycles already deposit from 598 K in rev-vdW-DF2 (solid C), 623 K in r²SCAN+rVV10 (solid C) and 598 K in optB88-vdW (solid C), and only the favouring of that solid keeps this from counting. How much of it would form wasn't calculated. At 375 °C rev-vdW-DF2 favours solid C after Rh(EtCp)(cod), by 0.84 eV an atom. The model keeps such atoms on top, for another dose to remove, so a real film may be less pure, or that solid. The precursor's carbon has no sink in the model's main runs, so any that stays shuts the face, and limits the growth by assumption. A lack of deposition by the precursor alone, or a window's upper end, is therefore no sign that it's stable. In the other limit, if its carbon can also become graphite with no barrier, which may be too easy, the precursor alone first goes on depositing at 325 °C in rev-vdW-DF2. Only bare C atoms and chains become graphite, so any other fragments can jam the face, and delay that by over 100 K. At 300 to 325 °C in optB88-vdW the cycles don't settle, but swing, and their mean is given. Such swings need the model's uniform layer, and may not be real.", "rev-vdW-DF2": 623.0, "r²SCAN+rVV10": 648.0, "optB88-vdW": 648.0}, {"member": "Rh(211)", "note": "None up to 923 K in RPBE. With shared crowding, 823 K. At 325 °C rev-vdW-DF2 favours solid C after Rh(EtCp)(cod), by 0.68 eV an atom. The model keeps such atoms on top, for another dose to remove, so a real film may be less pure, or that solid. In the model all sites are alike, and each fragment and top has the best place that was found, so on this face every site can act as the step's edge, and the terraces have no paths of their own. As the precursor lands, a ligand already lets go of much of its hold on the metal, so its binding includes that, and its first barriers aren't those of the whole molecule. Whether a search finds such a form is partly chance, and can make similar precursors' binding differ by over 2 eV. The precursor's carbon has no sink in the model's main runs, so any that stays shuts the face, and limits the growth by assumption. A lack of deposition by the precursor alone, or a window's upper end, is therefore no sign that it's stable. In the other limit, if its carbon can also become graphite with no barrier, which may be too easy, the precursor alone first goes on depositing at 275 °C in rev-vdW-DF2. Only bare C atoms and chains become graphite, so any other fragments can jam the face, and delay that by over 100 K.", "rev-vdW-DF2": 498.0, "r²SCAN+rVV10": 523.0, "optB88-vdW": 498.0}], "agreement": {"margin": 25.0, "all methods": {"on_each_member's_sign": {"agree": 3, "disagree": 0}, "on_each_pair's_order": {"agree": 2, "disagree": 0, "too_close_to_tell": 1}}, "r²SCAN+rVV10 against rev-vdW-DF2": {"on_each_member's_sign": {"agree": 3, "disagree": 0}, "on_each_pair's_order": {"agree": 2, "disagree": 0, "too_close_to_tell": 1}, "mean_difference": 25.0, "mean_absolute_difference_as_percent_of_the_mean_size": 4.6, "mean_absolute_difference_in_changes_between_members_as_percent_of_their_mean_size": 0.0}, "optB88-vdW against rev-vdW-DF2": {"on_each_member's_sign": {"agree": 3, "disagree": 0}, "on_each_pair's_order": {"agree": 2, "disagree": 0, "too_close_to_tell": 1}, "mean_difference": 0.0, "mean_absolute_difference_as_percent_of_the_mean_size": 3.0, "mean_absolute_difference_in_changes_between_members_as_percent_of_their_mean_size": 40.0}}}, {"quantity": "the lowest temperature at which one dose of the precursor by itself leaves a C atom a nm² in broken ligands, in K", "methods_and_checks": ["Our own mean-field simulations of thermal ALD on one face of the film, every 25 °C from 50 to 650 °C, with rate constants from plane-wave DFT: rev-vdW-DF2's structures and vibrations, and each functional's single points. Doses are 10 Pa of the precursor for 2 s and 100 Pa of each co-reactant for 10 s. optB88-vdW is close kin to rev-vdW-DF2, and RPBE has no dispersion, which can give a molecule a false barrier to landing. The model has only the film's own surface and buries free carbon only where a quantity says so, so it can miss the decomposition that ends a real window. It assumes that by-products never return, so that an uphill cycle can run, that a dose of Si or B limits itself, and that just one layer of a compound film can react in a cycle, and mixes freely. It also assumes that H and a co-reactant's own species don't crowd the precursor's, though in DFT's layers they do. Many windows rest on that, so a note gives rev-vdW-DF2's value with shared crowding where it differs. Each cycle has its own list of steps, whose choice can change a carbon-bearing precursor's growth hundreds of times, and decide whether there is any. A full layer can jam, since a step's products need their whole size in it, which can give a false lack of growth. Growth can be very sensitive to those sizes: making one residue 7% smaller cut one cycle's a hundredfold, and giving fragments that differ only in H their own sizes, in place of one, moved some onsets by over 200 K, in several functionals alike. Growth counts as the film's where it's near its composition, the precursor doesn't go on depositing with its residues, and no one foreign solid stays favoured, with over one atom a nm² of its foreign elements on the face, through all the doses (in unlimited growth, the precursor's) of the last cycle, or of most of the last ones where they swing. One usually is after some dose, so a real film may be impure. Growth doesn't count as self-limited where a longer dose of the precursor, or of a co-reactant with Al or Zn, was found to raise the deposit steeply, to several layers. All four functionals put every checked deposition from a halide, a carbonyl or RuO4 too far uphill, by about half of its enthalpy's mean size, so a lack of growth, or etching, may be false even where they agree. This model missed our pass mark against published processes (70% of each outcome right, and temperatures within 50 K, better than guessing their median and 75% in order). So did an earlier version, whose cases guided its changes. It ran at its own doses, on flat faces, and is fitted to no case, but wasn't built blind to any. Growth counted, self-limited or not, at any temperature that the paper tried, unless one foreign solid stayed favoured. The figures are rev-vdW-DF2's. Its new cases are too few for a pass. Of 6 processes that grew the metal, it grew it in 3, but all of those are just old cases with one more dose. In 6 that grew an oxide or a nitride, it grew no metal, but nothing else either. For 7 precursors, its temperatures of decomposition were a mean 219 K from the published ones (42% of the absolute temperature; +162 K with its sign), or 120 K (23%; +40 K) if their carbon can become graphite, against 85 K for guessing their median. Many of the published ones are only upper bounds, and one is disputed. On the old cases, which are no test of the changes, it grew the metal in 19 of the 24 that did (RPBE in 4, and rev-vdW-DF2 in 2 if every adsorbate crowds every other), and wrongly in 3 of the 11 that didn't. It was off by 78 K (16%; +58 K) in 18 lowest reported temperatures of growth, against 47 K for guessing, and by 267 K (50%; +255 K) in 8 of decomposition, or 126 K (24%; +37 K) with graphite, against 86 K. Temperatures outside 50 to 650 °C count as those ends, and without graphite 9 of the 15 precursors didn't decompose below 650 °C. Most of the processes that grew the metal burn the ligands of Ru, Rh or Ir, and none confirms the model's growth from a chloride, or of a silicide or an aluminide. The model also missed our pass mark on published processes for Co, Cu, Ni, Pt, W and four nitrides, with no silicide or aluminide among them. They were listed beforehand, but the model was then changed after runs on closely related cycles, and a few weren't calculated. In rev-vdW-DF2 it grew the metal in 13 of 15 that did (7 if every adsorbate crowds every other, and 4 in RPBE), though two of those were only a Cu precursor's own decomposition. The count stayed at 13 until more of nitrogen's steps were added, which made it 14, but that came after these results had been seen, so the gain is no test. It grew the metal in just 2 of 12 more that had been set aside as poorer tests. It grew a conducting nitride in 2 of 10 that did, and only from 450 °C. Of 28 that gave an oxide, another nitride or nothing, it wrongly grew the conductor in 11 (4 with that crowding), and nothing in 14. With O₂ or O₃ as the only co-reactant, all 12 processes of Co, Cu, Ni and W really gave oxides, but it gave the metal in 7. It was off by a mean 122 K (23% of the absolute temperature; +89 K with its sign) in 11 lowest reported temperatures of growth, most of all on the nitrides, against 79 K for guessing their median. In 11 temperatures of decomposition, many only bounds and none on Cu or Ni, it was off by 264 K (51%; +264 K), or 135 K (26%; +84 K) with graphite, against 66 K. Those figures count as 650 °C the 2 that didn't grow below that, and the 7 that didn't decompose (1 with graphite)."], "members": [{"member": "Rh(100)", "note": "Perhaps lower in rev-vdW-DF2, r²SCAN+rVV10 and optB88-vdW. The precursor's carbon has no sink in the model's main runs, so any that stays shuts the face, and limits the growth by assumption. A lack of deposition by the precursor alone, or a window's upper end, is therefore no sign that it's stable. In the other limit, if its carbon can also become graphite with no barrier, which may be too easy, the precursor alone first goes on depositing at 275 °C in rev-vdW-DF2. Only bare C atoms and chains become graphite, so any other fragments can jam the face, and delay that by over 100 K.", "rev-vdW-DF2": 323.0, "r²SCAN+rVV10": 323.0, "optB88-vdW": 323.0, "RPBE": 873.0}, {"member": "Rh(111)", "note": "None up to 923 K in RPBE. Perhaps lower in rev-vdW-DF2, r²SCAN+rVV10 and optB88-vdW. The precursor's carbon has no sink in the model's main runs, so any that stays shuts the face, and limits the growth by assumption. A lack of deposition by the precursor alone, or a window's upper end, is therefore no sign that it's stable. In the other limit, if its carbon can also become graphite with no barrier, which may be too easy, the precursor alone first goes on depositing at 325 °C in rev-vdW-DF2. Only bare C atoms and chains become graphite, so any other fragments can jam the face, and delay that by over 100 K.", "rev-vdW-DF2": 323.0, "r²SCAN+rVV10": 323.0, "optB88-vdW": 323.0}, {"member": "Rh(211)", "note": "None up to 923 K in RPBE. Perhaps lower in rev-vdW-DF2, r²SCAN+rVV10 and optB88-vdW. In the model all sites are alike, and each fragment and top has the best place that was found, so on this face every site can act as the step's edge, and the terraces have no paths of their own. As the precursor lands, a ligand already lets go of much of its hold on the metal, so its binding includes that, and its first barriers aren't those of the whole molecule. Whether a search finds such a form is partly chance, and can make similar precursors' binding differ by over 2 eV. The precursor's carbon has no sink in the model's main runs, so any that stays shuts the face, and limits the growth by assumption. A lack of deposition by the precursor alone, or a window's upper end, is therefore no sign that it's stable. In the other limit, if its carbon can also become graphite with no barrier, which may be too easy, the precursor alone first goes on depositing at 275 °C in rev-vdW-DF2. Only bare C atoms and chains become graphite, so any other fragments can jam the face, and delay that by over 100 K.", "rev-vdW-DF2": 323.0, "r²SCAN+rVV10": 323.0, "optB88-vdW": 323.0}], "agreement": {"margin": 25.0, "all methods but RPBE": {"on_each_member's_sign": {"agree": 3, "disagree": 0}, "on_each_pair's_order": {"agree": 0, "disagree": 0, "too_close_to_tell": 3}}, "all methods": {"on_each_member's_sign": {"agree": 3, "disagree": 0}, "on_each_pair's_order": {"agree": 0, "disagree": 0, "too_close_to_tell": 3}}, "r²SCAN+rVV10 against rev-vdW-DF2": {"on_each_member's_sign": {"agree": 3, "disagree": 0}, "on_each_pair's_order": {"agree": 0, "disagree": 0, "too_close_to_tell": 3}, "mean_difference": 0.0, "mean_absolute_difference_as_percent_of_the_mean_size": 0.0, "mean_absolute_difference_in_changes_between_members_as_percent_of_their_mean_size": null}, "optB88-vdW against rev-vdW-DF2": {"on_each_member's_sign": {"agree": 3, "disagree": 0}, "on_each_pair's_order": {"agree": 0, "disagree": 0, "too_close_to_tell": 3}, "mean_difference": 0.0, "mean_absolute_difference_as_percent_of_the_mean_size": 0.0, "mean_absolute_difference_in_changes_between_members_as_percent_of_their_mean_size": null}}}, {"quantity": "the lowest temperature at which the precursor by itself goes on depositing if its carbon can also become graphite with no barrier, in K", "methods_and_checks": ["Our own mean-field simulations of thermal ALD on one face of the film, every 25 °C from 50 to 650 °C, with rate constants from plane-wave DFT: rev-vdW-DF2's structures and vibrations, and each functional's single points. Doses are 10 Pa of the precursor for 2 s and 100 Pa of each co-reactant for 10 s. optB88-vdW is close kin to rev-vdW-DF2, and RPBE has no dispersion, which can give a molecule a false barrier to landing. The model has only the film's own surface and buries free carbon only where a quantity says so, so it can miss the decomposition that ends a real window. It assumes that by-products never return, so that an uphill cycle can run, that a dose of Si or B limits itself, and that just one layer of a compound film can react in a cycle, and mixes freely. It also assumes that H and a co-reactant's own species don't crowd the precursor's, though in DFT's layers they do. Many windows rest on that, so a note gives rev-vdW-DF2's value with shared crowding where it differs. Each cycle has its own list of steps, whose choice can change a carbon-bearing precursor's growth hundreds of times, and decide whether there is any. A full layer can jam, since a step's products need their whole size in it, which can give a false lack of growth. Growth can be very sensitive to those sizes: making one residue 7% smaller cut one cycle's a hundredfold, and giving fragments that differ only in H their own sizes, in place of one, moved some onsets by over 200 K, in several functionals alike. Growth counts as the film's where it's near its composition, the precursor doesn't go on depositing with its residues, and no one foreign solid stays favoured, with over one atom a nm² of its foreign elements on the face, through all the doses (in unlimited growth, the precursor's) of the last cycle, or of most of the last ones where they swing. One usually is after some dose, so a real film may be impure. Growth doesn't count as self-limited where a longer dose of the precursor, or of a co-reactant with Al or Zn, was found to raise the deposit steeply, to several layers. All four functionals put every checked deposition from a halide, a carbonyl or RuO4 too far uphill, by about half of its enthalpy's mean size, so a lack of growth, or etching, may be false even where they agree. This model missed our pass mark against published processes (70% of each outcome right, and temperatures within 50 K, better than guessing their median and 75% in order). So did an earlier version, whose cases guided its changes. It ran at its own doses, on flat faces, and is fitted to no case, but wasn't built blind to any. Growth counted, self-limited or not, at any temperature that the paper tried, unless one foreign solid stayed favoured. The figures are rev-vdW-DF2's. Its new cases are too few for a pass. Of 6 processes that grew the metal, it grew it in 3, but all of those are just old cases with one more dose. In 6 that grew an oxide or a nitride, it grew no metal, but nothing else either. For 7 precursors, its temperatures of decomposition were a mean 219 K from the published ones (42% of the absolute temperature; +162 K with its sign), or 120 K (23%; +40 K) if their carbon can become graphite, against 85 K for guessing their median. Many of the published ones are only upper bounds, and one is disputed. On the old cases, which are no test of the changes, it grew the metal in 19 of the 24 that did (RPBE in 4, and rev-vdW-DF2 in 2 if every adsorbate crowds every other), and wrongly in 3 of the 11 that didn't. It was off by 78 K (16%; +58 K) in 18 lowest reported temperatures of growth, against 47 K for guessing, and by 267 K (50%; +255 K) in 8 of decomposition, or 126 K (24%; +37 K) with graphite, against 86 K. Temperatures outside 50 to 650 °C count as those ends, and without graphite 9 of the 15 precursors didn't decompose below 650 °C. Most of the processes that grew the metal burn the ligands of Ru, Rh or Ir, and none confirms the model's growth from a chloride, or of a silicide or an aluminide. The model also missed our pass mark on published processes for Co, Cu, Ni, Pt, W and four nitrides, with no silicide or aluminide among them. They were listed beforehand, but the model was then changed after runs on closely related cycles, and a few weren't calculated. In rev-vdW-DF2 it grew the metal in 13 of 15 that did (7 if every adsorbate crowds every other, and 4 in RPBE), though two of those were only a Cu precursor's own decomposition. The count stayed at 13 until more of nitrogen's steps were added, which made it 14, but that came after these results had been seen, so the gain is no test. It grew the metal in just 2 of 12 more that had been set aside as poorer tests. It grew a conducting nitride in 2 of 10 that did, and only from 450 °C. Of 28 that gave an oxide, another nitride or nothing, it wrongly grew the conductor in 11 (4 with that crowding), and nothing in 14. With O₂ or O₃ as the only co-reactant, all 12 processes of Co, Cu, Ni and W really gave oxides, but it gave the metal in 7. It was off by a mean 122 K (23% of the absolute temperature; +89 K with its sign) in 11 lowest reported temperatures of growth, most of all on the nitrides, against 79 K for guessing their median. In 11 temperatures of decomposition, many only bounds and none on Cu or Ni, it was off by 264 K (51%; +264 K), or 135 K (26%; +84 K) with graphite, against 66 K. Those figures count as 650 °C the 2 that didn't grow below that, and the 7 that didn't decompose (1 with graphite)."], "members": [{"member": "Rh(100)", "note": "No temperature can be given in RPBE. With shared crowding, 573 K. The precursor's carbon has no sink in the model's main runs, so any that stays shuts the face, and limits the growth by assumption. A lack of deposition by the precursor alone, or a window's upper end, is therefore no sign that it's stable. In the other limit, if its carbon can also become graphite with no barrier, which may be too easy, the precursor alone first goes on depositing at 275 °C in rev-vdW-DF2. Only bare C atoms and chains become graphite, so any other fragments can jam the face, and delay that by over 100 K.", "rev-vdW-DF2": 548.0, "r²SCAN+rVV10": 598.0, "optB88-vdW": 548.0}, {"member": "Rh(111)", "note": "No temperature can be given in RPBE. The precursor's carbon has no sink in the model's main runs, so any that stays shuts the face, and limits the growth by assumption. A lack of deposition by the precursor alone, or a window's upper end, is therefore no sign that it's stable. In the other limit, if its carbon can also become graphite with no barrier, which may be too easy, the precursor alone first goes on depositing at 325 °C in rev-vdW-DF2. Only bare C atoms and chains become graphite, so any other fragments can jam the face, and delay that by over 100 K.", "rev-vdW-DF2": 598.0, "r²SCAN+rVV10": 623.0, "optB88-vdW": 623.0}, {"member": "Rh(211)", "note": "No temperature can be given in RPBE. In the model all sites are alike, and each fragment and top has the best place that was found, so on this face every site can act as the step's edge, and the terraces have no paths of their own. As the precursor lands, a ligand already lets go of much of its hold on the metal, so its binding includes that, and its first barriers aren't those of the whole molecule. Whether a search finds such a form is partly chance, and can make similar precursors' binding differ by over 2 eV. The precursor's carbon has no sink in the model's main runs, so any that stays shuts the face, and limits the growth by assumption. A lack of deposition by the precursor alone, or a window's upper end, is therefore no sign that it's stable. In the other limit, if its carbon can also become graphite with no barrier, which may be too easy, the precursor alone first goes on depositing at 275 °C in rev-vdW-DF2. Only bare C atoms and chains become graphite, so any other fragments can jam the face, and delay that by over 100 K.", "rev-vdW-DF2": 548.0, "r²SCAN+rVV10": 573.0, "optB88-vdW": 548.0}], "agreement": {"margin": 25.0, "all methods": {"on_each_member's_sign": {"agree": 3, "disagree": 0}, "on_each_pair's_order": {"agree": 1, "disagree": 0, "too_close_to_tell": 2}}, "r²SCAN+rVV10 against rev-vdW-DF2": {"on_each_member's_sign": {"agree": 3, "disagree": 0}, "on_each_pair's_order": {"agree": 1, "disagree": 0, "too_close_to_tell": 2}, "mean_difference": 33.3, "mean_absolute_difference_as_percent_of_the_mean_size": 5.9, "mean_absolute_difference_in_changes_between_members_as_percent_of_their_mean_size": 50.0}, "optB88-vdW against rev-vdW-DF2": {"on_each_member's_sign": {"agree": 3, "disagree": 0}, "on_each_pair's_order": {"agree": 2, "disagree": 0, "too_close_to_tell": 1}, "mean_difference": 8.33, "mean_absolute_difference_as_percent_of_the_mean_size": 1.5, "mean_absolute_difference_in_changes_between_members_as_percent_of_their_mean_size": 50.0}}}, {"quantity": "the width of the film's window of self-limited growth up to 400 °C, in K (25 for each temperature in it)", "methods_and_checks": ["Our own mean-field simulations of thermal ALD on one face of the film, every 25 °C from 50 to 650 °C, with rate constants from plane-wave DFT: rev-vdW-DF2's structures and vibrations, and each functional's single points. Doses are 10 Pa of the precursor for 2 s and 100 Pa of each co-reactant for 10 s. optB88-vdW is close kin to rev-vdW-DF2, and RPBE has no dispersion, which can give a molecule a false barrier to landing. The model has only the film's own surface and buries free carbon only where a quantity says so, so it can miss the decomposition that ends a real window. It assumes that by-products never return, so that an uphill cycle can run, that a dose of Si or B limits itself, and that just one layer of a compound film can react in a cycle, and mixes freely. It also assumes that H and a co-reactant's own species don't crowd the precursor's, though in DFT's layers they do. Many windows rest on that, so a note gives rev-vdW-DF2's value with shared crowding where it differs. Each cycle has its own list of steps, whose choice can change a carbon-bearing precursor's growth hundreds of times, and decide whether there is any. A full layer can jam, since a step's products need their whole size in it, which can give a false lack of growth. Growth can be very sensitive to those sizes: making one residue 7% smaller cut one cycle's a hundredfold, and giving fragments that differ only in H their own sizes, in place of one, moved some onsets by over 200 K, in several functionals alike. Growth counts as the film's where it's near its composition, the precursor doesn't go on depositing with its residues, and no one foreign solid stays favoured, with over one atom a nm² of its foreign elements on the face, through all the doses (in unlimited growth, the precursor's) of the last cycle, or of most of the last ones where they swing. One usually is after some dose, so a real film may be impure. Growth doesn't count as self-limited where a longer dose of the precursor, or of a co-reactant with Al or Zn, was found to raise the deposit steeply, to several layers. All four functionals put every checked deposition from a halide, a carbonyl or RuO4 too far uphill, by about half of its enthalpy's mean size, so a lack of growth, or etching, may be false even where they agree. This model missed our pass mark against published processes (70% of each outcome right, and temperatures within 50 K, better than guessing their median and 75% in order). So did an earlier version, whose cases guided its changes. It ran at its own doses, on flat faces, and is fitted to no case, but wasn't built blind to any. Growth counted, self-limited or not, at any temperature that the paper tried, unless one foreign solid stayed favoured. The figures are rev-vdW-DF2's. Its new cases are too few for a pass. Of 6 processes that grew the metal, it grew it in 3, but all of those are just old cases with one more dose. In 6 that grew an oxide or a nitride, it grew no metal, but nothing else either. For 7 precursors, its temperatures of decomposition were a mean 219 K from the published ones (42% of the absolute temperature; +162 K with its sign), or 120 K (23%; +40 K) if their carbon can become graphite, against 85 K for guessing their median. Many of the published ones are only upper bounds, and one is disputed. On the old cases, which are no test of the changes, it grew the metal in 19 of the 24 that did (RPBE in 4, and rev-vdW-DF2 in 2 if every adsorbate crowds every other), and wrongly in 3 of the 11 that didn't. It was off by 78 K (16%; +58 K) in 18 lowest reported temperatures of growth, against 47 K for guessing, and by 267 K (50%; +255 K) in 8 of decomposition, or 126 K (24%; +37 K) with graphite, against 86 K. Temperatures outside 50 to 650 °C count as those ends, and without graphite 9 of the 15 precursors didn't decompose below 650 °C. Most of the processes that grew the metal burn the ligands of Ru, Rh or Ir, and none confirms the model's growth from a chloride, or of a silicide or an aluminide. The model also missed our pass mark on published processes for Co, Cu, Ni, Pt, W and four nitrides, with no silicide or aluminide among them. They were listed beforehand, but the model was then changed after runs on closely related cycles, and a few weren't calculated. In rev-vdW-DF2 it grew the metal in 13 of 15 that did (7 if every adsorbate crowds every other, and 4 in RPBE), though two of those were only a Cu precursor's own decomposition. The count stayed at 13 until more of nitrogen's steps were added, which made it 14, but that came after these results had been seen, so the gain is no test. It grew the metal in just 2 of 12 more that had been set aside as poorer tests. It grew a conducting nitride in 2 of 10 that did, and only from 450 °C. Of 28 that gave an oxide, another nitride or nothing, it wrongly grew the conductor in 11 (4 with that crowding), and nothing in 14. With O₂ or O₃ as the only co-reactant, all 12 processes of Co, Cu, Ni and W really gave oxides, but it gave the metal in 7. It was off by a mean 122 K (23% of the absolute temperature; +89 K with its sign) in 11 lowest reported temperatures of growth, most of all on the nitrides, against 79 K for guessing their median. In 11 temperatures of decomposition, many only bounds and none on Cu or Ni, it was off by 264 K (51%; +264 K), or 135 K (26%; +84 K) with graphite, against 66 K. Those figures count as 650 °C the 2 that didn't grow below that, and the 7 that didn't decompose (1 with graphite)."], "members": [{"member": "Rh(100)", "note": "With shared crowding, 0 K. The precursor's own deposition leaves 25 K of rev-vdW-DF2's window if its carbon can also become graphite with no barrier. At 325 °C rev-vdW-DF2 favours solid C after Rh(EtCp)(cod), by 0.80 eV an atom. The model keeps such atoms on top, for another dose to remove, so a real film may be less pure, or that solid. The precursor's carbon has no sink in the model's main runs, so any that stays shuts the face, and limits the growth by assumption. A lack of deposition by the precursor alone, or a window's upper end, is therefore no sign that it's stable. In the other limit, if its carbon can also become graphite with no barrier, which may be too easy, the precursor alone first goes on depositing at 275 °C in rev-vdW-DF2. Only bare C atoms and chains become graphite, so any other fragments can jam the face, and delay that by over 100 K. Near or below the simulated amounts of O*, DFT's layers rebuild the face or react, so their saturation is unsure, and a real face may go on reacting.", "rev-vdW-DF2": 175.0, "r²SCAN+rVV10": 150.0, "optB88-vdW": 200.0, "RPBE": 0.0}, {"member": "Rh(111)", "note": "With shared crowding, 0 K. The precursor's own deposition leaves 0 K of rev-vdW-DF2's window if its carbon can also become graphite with no barrier. At 375 °C rev-vdW-DF2 favours solid C after Rh(EtCp)(cod), by 0.84 eV an atom. The model keeps such atoms on top, for another dose to remove, so a real film may be less pure, or that solid. The precursor's carbon has no sink in the model's main runs, so any that stays shuts the face, and limits the growth by assumption. A lack of deposition by the precursor alone, or a window's upper end, is therefore no sign that it's stable. In the other limit, if its carbon can also become graphite with no barrier, which may be too easy, the precursor alone first goes on depositing at 325 °C in rev-vdW-DF2. Only bare C atoms and chains become graphite, so any other fragments can jam the face, and delay that by over 100 K. At 300 to 325 °C in optB88-vdW the cycles don't settle, but swing, and their mean is given. Such swings need the model's uniform layer, and may not be real.", "rev-vdW-DF2": 75.0, "r²SCAN+rVV10": 50.0, "optB88-vdW": 50.0, "RPBE": 0.0}, {"member": "Rh(211)", "note": "With shared crowding, 0 K. The precursor's own deposition leaves 50 K of rev-vdW-DF2's window if its carbon can also become graphite with no barrier. At 325 °C rev-vdW-DF2 favours solid C after Rh(EtCp)(cod), by 0.68 eV an atom. The model keeps such atoms on top, for another dose to remove, so a real film may be less pure, or that solid. In the model all sites are alike, and each fragment and top has the best place that was found, so on this face every site can act as the step's edge, and the terraces have no paths of their own. As the precursor lands, a ligand already lets go of much of its hold on the metal, so its binding includes that, and its first barriers aren't those of the whole molecule. Whether a search finds such a form is partly chance, and can make similar precursors' binding differ by over 2 eV. The precursor's carbon has no sink in the model's main runs, so any that stays shuts the face, and limits the growth by assumption. A lack of deposition by the precursor alone, or a window's upper end, is therefore no sign that it's stable. In the other limit, if its carbon can also become graphite with no barrier, which may be too easy, the precursor alone first goes on depositing at 275 °C in rev-vdW-DF2. Only bare C atoms and chains become graphite, so any other fragments can jam the face, and delay that by over 100 K.", "rev-vdW-DF2": 200.0, "r²SCAN+rVV10": 175.0, "optB88-vdW": 200.0, "RPBE": 0.0}], "agreement": {"margin": 25.0, "all methods but RPBE": {"on_each_member's_sign": {"agree": 3, "disagree": 0}, "on_each_pair's_order": {"agree": 2, "disagree": 0, "too_close_to_tell": 1}}, "all methods": {"on_each_member's_sign": {"agree": 0, "disagree": 0, "too_close_to_tell": 3}, "on_each_pair's_order": {"agree": 0, "disagree": 0, "too_close_to_tell": 3}}, "r²SCAN+rVV10 against rev-vdW-DF2": {"on_each_member's_sign": {"agree": 3, "disagree": 0}, "on_each_pair's_order": {"agree": 2, "disagree": 0, "too_close_to_tell": 1}, "mean_difference": -25.0, "mean_absolute_difference_as_percent_of_the_mean_size": 16.7, "mean_absolute_difference_in_changes_between_members_as_percent_of_their_mean_size": 0.0}, "optB88-vdW against rev-vdW-DF2": {"on_each_member's_sign": {"agree": 3, "disagree": 0}, "on_each_pair's_order": {"agree": 2, "disagree": 0, "too_close_to_tell": 1}, "mean_difference": 0.0, "mean_absolute_difference_as_percent_of_the_mean_size": 11.1, "mean_absolute_difference_in_changes_between_members_as_percent_of_their_mean_size": 40.0}, "RPBE against rev-vdW-DF2": {"on_each_member's_sign": {"agree": 0, "disagree": 0, "too_close_to_tell": 3}, "on_each_pair's_order": {"agree": 0, "disagree": 0, "too_close_to_tell": 3}, "mean_difference": -150.0, "mean_absolute_difference_as_percent_of_the_mean_size": 100.0, "mean_absolute_difference_in_changes_between_members_as_percent_of_their_mean_size": 100.0}}}]}